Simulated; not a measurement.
{"formula": "Tl4MgBr6", "space_group": "P4/mnc", "property": "Bader charges", "method": {"name": "r²SCAN+rVV10, with Bader's analysis of the density", "program": "our DFT code", "known_error": "In our tests on over 100 crystals, our DFT code's and VASP's mean charges of an element differed by 0.01 e in the median, and by about 0.3 e at most, in perchlorates, where our DFT code's match a calculation with all the electrons."}, "notes": ["A Bader charge is not an oxidation state: in a salt it's usually smaller, and in an alloy it also counts how the atoms share the space.", "Our own script averages the atoms' charges, and gives any maximum of the density on a bond between two like atoms of a non-metal or metalloid to those atoms.", "The values leave out spin–orbit coupling.", "The remaining notes are on the crystal's structure and ground state.", "Without spin–orbit coupling, the gap in r²SCAN+rVV10 of a halide of Tl or Pb is typically about 10% too narrow.", "With spin–orbit coupling a gap in r²SCAN+rVV10 is usually too narrow, so it needn't be nearer the real one than the gap without."], "structure": {"cell": {"a": 8.535, "c": 9.292}, "sites": [["Tl", "8g", 0.1454, 0.6454, 0.25], ["Mg", "2a", 0, 0, 0], ["Br", "4e", 0, 0, 0.2823], ["Br", "8h", 0.1374, 0.2924, 0]], "relaxed_in": "r²SCAN+rVV10", "starting_structure": "a guess, made by putting other elements into another crystal's structure, and relaxing or resizing it with learned potentials"}, "values": {"mean_charges_e": {"Tl": 0.67, "Mg": 1.71, "Br": -0.73}, "mean_basin_volumes_Å3": {"Tl": 29.7, "Mg": 6.1, "Br": 35.6}}, "ground_state": {"method": "r²SCAN+rVV10", "program": "our DFT code", "energy_above_hull_meV_per_atom": 5, "magnetic_order": "none"}, "run_times": {"this_property": ["Our DFT code, r²SCAN+rVV10 single point with Bader charges (22 atoms, 54 k-points): 47 s on 4 vCPUs (Intel Xeon)."]}}